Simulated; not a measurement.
{"material": "Fm-3m HfO₂(111) on P-3m1 CaMg₂Sb₂(0001)", "family": "junctions of semiconductors and insulators", "design": {"substrate": "CaMg2Sb2", "film": "HfO2 Fm-3m", "fit": 1}, "method": "One abrupt interface between two stoichiometric slabs in vacuum, at 0 K, with the film strained to the substrate. Indices are on the axes of each space group's standard setting. Each crystal was relaxed beforehand in r²SCAN+rVV10 in VASP. The learned potential PET-MAD ranked its faces and endings, and with D3 chose the arrangement, and but for magnetic metals and some other magnets set the film's thinning and inner displacements and each slab's far face, which DFT holds as they are. r²SCAN+rVV10 in our DFT code (PAW, 480 eV, dipole correction) relaxed up to 6 Å on each side of the interface, and the same atoms of each slab alone, for up to three pairs of endings. The values are those of the pair with the highest work of separation less the cost of its two cuts, which is the potential's less what the bare slabs gain in DFT. Band edges are those of the unstrained bulk crystals in HSE06, plus any spin–orbit shift from r²SCAN in VASP, lined up by the atoms' potentials in each slab's middle, and followed to the interface along any field there.", "check_against_measurements": {"summary": "The valence offsets were compared with published measurements on 103 pairs, whatever face was measured, and the conduction offsets on 40, many of them derived from measured gaps. They were 0.91 and 0.93 eV off (root mean square). Half of the valence offsets were within 0.38 eV, but 19 missed by over 1 eV, and the worst by 3.9 eV. Sorted afterwards, those with a face that is said to be made neutral by a partly filled plane, or with a warning of a field, did no better than predicting no change, and those with a gap of over 6 eV were about 1.2 eV off. The work and the dipole are unchecked. About a fifth of the library was added after this comparison: most of its magnets, ordered alloys and semimetals, every crystal of over 24 atoms, and those with Pr, Nd or a noble gas.", "properties": {"valence offset": {"bar": "missed, with a mean error in a change of 0.92 eV, against a bar of 0.35 and 1.76 for predicting no change", "least_change_taken_as_resolved": "0.95 eV"}, "conduction offset": {"bar": "missed, with a mean error in a change of 0.70 eV, against a bar of 0.35 and 1.42 for predicting no change", "least_change_taken_as_resolved": "0.95 eV"}}}, "known_limit": "Our DFT code often warns that a k-mesh, which is shifted off Γ, lacks the crystal's symmetry. For 107 bulk crystals with that warning, the HSE06 gaps were within 0.1 eV of VASP's. Its effect on the slabs is untested.", "warnings": ["Nothing tests how far the two crystals would react in time, or whether this interface could be grown. Other faces, endings or oxygen contents can give very different values."], "substrate": {"formula": "CaMg2Sb2", "space_group": "P-3m1", "lattice_lengths_A": [4.652, 4.652, 7.538], "face": "(0001)", "cells_in_the_ending": 1, "outer_planes_before_relaxing": "Mg, Sb at 0.9 Å, Ca at 2.8 Å", "on_the_relaxed_bare_face": "each element's outermost atom lies at a depth of 0.0 Å for Mg, 0.6 Å for Sb and 2.6 Å for Ca", "hse06_gap_eV": 1.17, "r2scan_rvv10_gap_without_spin_orbit_coupling_eV": 1.15, "spin_orbit_coupling_included": true, "bare_ionisation_energy_eV": 3.88, "bare_electron_affinity_eV": 2.7}, "film": {"formula": "HfO2", "space_group": "Fm-3m", "lattice_lengths_A": [5.038, 5.038, 5.038], "face": "(111)", "cells_in_the_ending": 1, "outer_planes_before_relaxing": "O, Hf at 0.7 Å, O at 1.5 Å, O at 2.9 Å", "on_the_relaxed_bare_face": "each element's outermost atom lies at a depth of 0.0 Å for O and 0.8 Å for Hf", "note": "The lattice lengths are the unstrained crystal's, and the bare levels the strained film's.", "hse06_gap_eV": 5.43, "r2scan_rvv10_gap_without_spin_orbit_coupling_eV": 4.29, "spin_orbit_coupling_included": true, "bare_ionisation_energy_eV": 7.94, "bare_electron_affinity_eV": 2.5}, "fit": "7 cells of HfO₂(111) on 4 of CaMg₂Sb₂(0001), with [12-3] along [11-20], in 75.0 Å² and 207 atoms; the film is strained by −1.3% and −1.3% in the plane and +1.7% along its normal", "values": {"valence_offset_eV": -3.82, "conduction_offset_eV": 0.44, "work_of_separation_J_per_m2": 0.69, "shortest_distance_across_A": 1.98, "interface_dipole_eV": 0.24, "alignment": "straddling (type I), with the lower conduction edge in CaMg₂Sb₂ and the higher valence edge in CaMg₂Sb₂"}, "standard_errors": {}, "definitions": {"valence_offset_eV": "The film's valence edge less the substrate's.", "conduction_offset_eV": "The film's conduction edge less the substrate's.", "work_of_separation_J_per_m2": "The energy to part the interface into two relaxed slabs, with the film still strained.", "shortest_distance_across_A": "The shortest distance between an atom of the substrate and one of the film.", "interface_dipole_eV": "How far joining raises the film's levels against the substrate's, from where a common vacuum level puts them."}, "search": ["the learned potential PET-MAD, with D3's dispersion, relaxed 32 placings, and has a work of separation of 0.94 J/m² for this one", "CaMg₂Sb₂ ends, before relaxing and in one cell of its face, in Mg, Sb at 0.9 Å, Ca at 2.8 Å", "HfO₂ ends, before relaxing and in one cell of its face, in O, Hf at 0.7 Å, O at 1.5 Å, O at 2.9 Å"], "other_endings": [], "bonding": "shortest distance across 1.98 Å (O–Mg, the film's atom first); contacts within 1.17 times their covalent radii and 0.7 Å of both atoms' shortest: O–Mg 4.0 per nm² at 1.98–2.02 Å, Hf–Sb 2.7 per nm² at 3.26–3.28 Å, Hf–Mg 1.3 per nm² at 3.54 Å", "structure": {"cell_A": [[9.304, 0.0, 0.0], [-4.652, 8.057, 0.0], [0.0, 0.0, 56.0]], "symbols": "Mg Sb Ca Sb Mg Mg Sb Ca Sb Mg Mg Sb Ca Sb Mg Mg Sb Ca Sb Mg Mg Sb Ca Sb Mg Mg Sb Ca Sb Mg Mg Sb Ca Sb Mg Mg Sb Ca Sb Mg Mg Sb Ca Sb Mg Mg Sb Ca Sb Mg Mg Sb Ca Sb Mg Mg Sb Ca Sb Mg O Hf O O Hf O O Hf O O Hf O O Hf O O Hf O O Hf O O Hf O O Hf O O Hf O O Hf O O Hf O O Hf O O Hf O O Hf O O Hf O O Hf O O Hf O O Hf O O Hf O O Hf O O Hf O O Hf O O Hf O O Hf O O Hf O O Hf O O Hf O O Hf O O Hf O O Hf O O Hf O O Hf O O Hf O O Hf O O Hf O O Hf O O Hf O O Hf O O Hf O O Hf O O Hf O O Hf O O Hf O O Hf O O Hf O O Hf O O Hf O O Hf O", "substrate_atoms": 60, "positions_from_the_learned_potential_A": [[2.32, 1.35, 6.99], [-0.0, 2.69, 7.58], [0.0, 0.0, 9.54], [2.33, 1.34, 11.37], [0.0, 2.69, 12.3], [2.33, 1.34, 14.27], [0.0, 2.69, 15.2], [0.0, 0.0, 17.05], [2.33, 1.34, 18.91], [0.0, 2.69, 19.83], [2.33, 1.34, 21.81], [-0.0, 2.68, 22.71], [4.63, 7.99, 24.6], [2.31, 1.23, 26.36], [-0.0, 2.69, 26.79], [-0.0, 5.38, 6.99], [-2.33, 6.72, 7.58], [-2.32, 4.03, 9.54], [0.0, 5.37, 11.37], [-2.33, 6.71, 12.3], [0.0, 5.37, 14.27], [-2.33, 6.71, 15.2], [-2.33, 4.03, 17.05], [0.0, 5.37, 18.91], [-2.33, 6.71, 19.83], [0.0, 5.37, 21.81], [-2.33, 6.72, 22.68], [6.94, 4.08, 24.6], [0.11, 5.42, 26.36], [-2.23, 6.6, 27.37], [6.97, 1.35, 6.99], [4.65, 2.69, 7.58], [4.66, 0.0, 9.54], [6.98, 1.34, 11.37], [4.65, 2.69, 12.3], [6.98, 1.34, 14.27], [4.65, 2.69, 15.2], [4.65, -0.0, 17.05], [6.98, 1.34, 18.91], [4.65, 2.69, 19.83], [6.98, 1.34, 21.81], [4.65, 2.68, 22.68], [-0.0, 8.05, 24.58], [6.89, 1.4, 26.34], [4.51, 2.65, 27.37], [4.65, 5.38, 6.99], [2.32, 6.72, 7.58], [2.33, 4.03, 9.54], [4.65, 5.37, 11.37], [2.33, 6.71, 12.3], [4.65, 5.37, 14.27], [2.33, 6.71, 15.2], [2.33, 4.03, 17.05], [4.65, 5.37, 18.91], [2.33, 6.71, 19.83], [4.65, 5.37, 21.81], [2.32, 6.71, 22.68], [2.4, 4.03, 24.6], [4.65, 5.37, 26.4], [2.38, 6.86, 27.38], [2.0, 2.3, 49.01], [3.33, 3.83, 48.19], [1.34, 4.22, 47.43], [3.33, 3.84, 46.03], [1.33, 4.22, 45.27], [2.0, 2.3, 44.52], [1.34, 4.22, 43.05], [2.0, 2.3, 42.3], [3.33, 3.84, 41.55], [2.0, 2.3, 40.09], [3.33, 3.84, 39.34], [1.34, 4.22, 38.59], [3.33, 3.84, 37.13], [1.34, 4.22, 36.38], [2.0, 2.3, 35.63], [1.31, 4.23, 34.07], [2.03, 2.3, 33.4], [3.34, 3.83, 32.64], [2.11, 2.22, 31.15], [3.34, 3.86, 30.5], [1.37, 4.16, 29.67], [-0.65, 4.61, 49.01], [0.67, 6.14, 48.19], [-1.32, 6.52, 47.43], [0.67, 6.14, 46.03], [-1.32, 6.52, 45.27], [-0.66, 4.6, 44.52], [-1.32, 6.52, 43.05], [-0.66, 4.61, 42.3], [0.67, 6.14, 41.55], [-0.66, 4.61, 40.09], [0.67, 6.14, 39.34], [-1.32, 6.52, 38.59], [0.67, 6.14, 37.13], [-1.32, 6.52, 36.38], [-0.66, 4.61, 35.63], [-1.33, 6.5, 34.18], [-0.67, 4.64, 33.4], [0.63, 6.3, 32.58], [-0.64, 4.74, 31.15], [0.81, 6.1, 30.44], [-1.83, 6.5, 29.33], [7.99, 1.15, 49.01], [0.01, 2.68, 48.19], [7.32, 3.07, 47.43], [0.01, 2.69, 46.03], [7.31, 3.07, 45.27], [7.98, 1.15, 44.52], [7.32, 3.07, 43.05], [7.98, 1.15, 42.3], [0.01, 2.69, 41.55], [7.98, 1.15, 40.09], [0.01, 2.69, 39.34], [7.32, 3.07, 38.59], [0.01, 2.69, 37.13], [7.32, 3.07, 36.38], [7.98, 1.15, 35.63], [7.32, 3.04, 34.07], [7.96, 1.13, 33.4], [0.01, 2.69, 32.54], [7.86, 1.1, 31.16], [0.01, 2.68, 30.48], [7.36, 3.13, 29.67], [-3.31, 6.91, 49.01], [2.67, 0.38, 48.19], [0.68, 0.77, 47.43], [2.67, 0.38, 46.03], [0.67, 0.77, 45.27], [-3.31, 6.91, 44.52], [0.67, 0.77, 43.05], [-3.31, 6.91, 42.3], [2.67, 0.39, 41.55], [-3.31, 6.91, 40.09], [2.67, 0.39, 39.34], [0.67, 0.77, 38.59], [2.67, 0.39, 37.13], [0.67, 0.77, 36.38], [-3.31, 6.91, 35.63], [0.7, 0.78, 34.07], [-3.3, 6.9, 33.45], [2.83, 0.35, 32.58], [-3.29, 6.96, 31.29], [2.57, 0.28, 30.44], [0.6, 0.77, 29.67], [5.33, 3.45, 49.01], [-2.65, 4.98, 48.19], [4.66, 5.37, 47.43], [-2.65, 4.99, 46.03], [4.66, 5.37, 45.27], [5.33, 3.45, 44.52], [4.66, 5.37, 43.05], [5.33, 3.46, 42.3], [-2.65, 4.99, 41.55], [5.33, 3.46, 40.09], [-2.65, 4.99, 39.34], [4.66, 5.37, 38.59], [-2.65, 4.99, 37.13], [4.66, 5.37, 36.38], [5.33, 3.46, 35.63], [4.66, 5.37, 34.14], [5.32, 3.45, 33.45], [-2.65, 5.0, 32.64], [5.36, 3.4, 31.29], [-2.67, 4.98, 30.5], [4.66, 5.37, 29.81], [4.66, 0.0, 49.01], [5.99, 1.53, 48.19], [4.0, 1.92, 47.43], [5.99, 1.54, 46.03], [3.99, 1.92, 45.27], [4.66, 0.0, 44.52], [4.0, 1.92, 43.05], [4.66, 0.0, 42.3], [5.99, 1.54, 41.55], [4.66, 0.0, 40.09], [5.99, 1.54, 39.34], [4.0, 1.92, 38.59], [5.99, 1.54, 37.13], [4.0, 1.92, 36.38], [4.66, 0.0, 35.63], [3.98, 1.94, 34.18], [4.66, 0.0, 33.56], [5.87, 1.41, 32.58], [0.01, 8.05, 30.55], [5.95, 1.67, 30.44], [4.22, 2.36, 29.33], [2.67, 5.76, 49.01], [3.99, 7.29, 48.19], [2.0, 7.67, 47.43], [4.0, 7.29, 46.03], [2.0, 7.67, 45.27], [2.67, 5.76, 44.52], [2.0, 7.68, 43.05], [2.67, 5.76, 42.3], [4.0, 7.29, 41.55], [2.67, 5.76, 40.09], [4.0, 7.29, 39.34], [2.0, 7.68, 38.59], [4.0, 7.29, 37.13], [2.0, 7.68, 36.38], [2.67, 5.76, 35.63], [2.03, 7.68, 34.18], [2.67, 5.76, 33.45], [3.99, 7.29, 32.64], [2.61, 5.75, 31.29], [4.01, 7.27, 30.5], [2.28, 7.26, 29.34]], "relaxed_positions_A": [[2.32, 1.35, 6.99], [-0.0, 2.69, 7.58], [0.0, 0.0, 9.54], [2.33, 1.34, 11.37], [0.0, 2.69, 12.3], [2.33, 1.34, 14.27], [0.0, 2.69, 15.2], [0.0, 0.0, 17.05], [2.33, 1.34, 18.91], [0.0, 2.69, 19.83], [2.33, 1.34, 21.81], [0.02, 2.69, 22.79], [4.66, 7.98, 24.59], [2.35, 1.1, 26.65], [0.06, 2.65, 26.9], [-0.0, 5.38, 6.99], [-2.33, 6.72, 7.58], [-2.32, 4.03, 9.54], [0.0, 5.37, 11.37], [-2.33, 6.71, 12.3], [0.0, 5.37, 14.27], [-2.33, 6.71, 15.2], [-2.33, 4.03, 17.05], [0.0, 5.37, 18.91], [-2.33, 6.71, 19.83], [0.0, 5.37, 21.81], [-2.31, 6.72, 22.74], [6.92, 4.05, 24.53], [0.29, 5.42, 26.69], [-2.24, 6.41, 27.23], [6.97, 1.35, 6.99], [4.65, 2.69, 7.58], [4.66, 0.0, 9.54], [6.98, 1.34, 11.37], [4.65, 2.69, 12.3], [6.98, 1.34, 14.27], [4.65, 2.69, 15.2], [4.65, 0.0, 17.05], [6.98, 1.34, 18.91], [4.65, 2.69, 19.83], [6.98, 1.34, 21.81], [4.65, 2.67, 22.72], [0.04, 8.05, 24.63], [6.93, 1.51, 26.38], [4.55, 2.65, 27.39], [4.65, 5.38, 6.99], [2.32, 6.72, 7.58], [2.33, 4.03, 9.54], [4.65, 5.37, 11.37], [2.33, 6.71, 12.3], [4.65, 5.37, 14.27], [2.33, 6.71, 15.2], [2.33, 4.03, 17.05], [4.65, 5.37, 18.91], [2.33, 6.71, 19.83], [4.65, 5.37, 21.81], [2.32, 6.71, 22.73], [2.42, 4.06, 24.6], [4.66, 5.31, 26.42], [2.58, 6.99, 27.28], [1.96, 2.33, 48.99], [3.28, 3.86, 48.17], [1.29, 4.24, 47.41], [3.29, 3.86, 46.01], [1.29, 4.24, 45.25], [1.96, 2.32, 44.5], [1.29, 4.24, 43.03], [1.96, 2.33, 42.28], [3.28, 3.86, 41.53], [1.96, 2.33, 40.07], [3.28, 3.86, 39.32], [1.29, 4.24, 38.57], [3.28, 3.86, 37.11], [1.29, 4.24, 36.36], [1.96, 2.33, 35.61], [1.28, 4.2, 34.12], [1.99, 2.27, 33.33], [3.24, 3.89, 32.58], [2.14, 2.09, 31.14], [3.25, 3.87, 30.49], [1.35, 4.0, 29.59], [-0.7, 4.63, 48.99], [0.62, 6.16, 48.17], [-1.37, 6.54, 47.41], [0.63, 6.16, 46.01], [-1.37, 6.54, 45.25], [-0.7, 4.63, 44.5], [-1.37, 6.55, 43.03], [-0.7, 4.63, 42.28], [0.63, 6.16, 41.53], [-0.7, 4.63, 40.07], [0.63, 6.16, 39.32], [-1.37, 6.55, 38.57], [0.63, 6.16, 37.11], [-1.37, 6.55, 36.36], [-0.7, 4.63, 35.61], [-1.43, 6.45, 34.21], [-0.65, 4.7, 33.33], [0.6, 6.27, 32.85], [-0.6, 4.9, 31.07], [0.72, 6.09, 29.87], [-1.87, 6.46, 29.17], [7.94, 1.17, 48.99], [-0.04, 2.7, 48.17], [7.27, 3.09, 47.41], [-0.04, 2.71, 46.01], [7.27, 3.09, 45.25], [7.94, 1.17, 44.5], [7.27, 3.09, 43.03], [7.94, 1.17, 42.28], [-0.04, 2.71, 41.53], [7.94, 1.17, 40.07], [-0.04, 2.71, 39.32], [7.27, 3.09, 38.57], [-0.04, 2.71, 37.11], [7.27, 3.09, 36.36], [7.94, 1.17, 35.61], [7.24, 3.04, 34.02], [7.9, 1.15, 33.35], [-0.01, 2.76, 32.47], [7.81, 1.1, 31.18], [-0.06, 2.7, 30.44], [7.32, 3.16, 29.73], [-3.36, 6.93, 48.99], [2.62, 0.4, 48.17], [0.63, 0.79, 47.41], [2.62, 0.41, 46.01], [0.62, 0.79, 45.25], [-3.36, 6.93, 44.5], [0.63, 0.79, 43.03], [-3.36, 6.93, 42.28], [2.62, 0.41, 41.53], [-3.36, 6.93, 40.07], [2.62, 0.41, 39.32], [0.63, 0.79, 38.57], [2.62, 0.41, 37.11], [0.63, 0.79, 36.36], [-3.36, 6.93, 35.61], [0.55, 0.82, 34.05], [-3.32, 6.97, 33.35], [2.73, 0.38, 32.9], [-3.21, 7.16, 31.16], [2.55, 0.42, 29.84], [0.44, 0.86, 29.54], [5.28, 3.48, 48.99], [-2.7, 5.01, 48.17], [4.62, 5.39, 47.41], [-2.7, 5.01, 46.01], [4.61, 5.39, 45.25], [5.28, 3.48, 44.5], [4.61, 5.4, 43.03], [5.28, 3.48, 42.28], [-2.7, 5.01, 41.53], [5.28, 3.48, 40.07], [-2.7, 5.01, 39.32], [4.61, 5.4, 38.57], [-2.7, 5.01, 37.11], [4.61, 5.4, 36.36], [5.28, 3.48, 35.61], [4.62, 5.36, 34.14], [5.26, 3.51, 33.41], [-2.69, 5.06, 32.56], [5.3, 3.4, 31.27], [-2.68, 5.05, 30.48], [4.61, 5.39, 29.9], [4.62, 0.02, 48.99], [5.94, 1.55, 48.17], [3.95, 1.94, 47.41], [5.94, 1.56, 46.01], [3.94, 1.94, 45.25], [4.61, 0.02, 44.5], [3.95, 1.94, 43.03], [4.61, 0.02, 42.28], [5.94, 1.56, 41.53], [4.61, 0.02, 40.07], [5.94, 1.56, 39.32], [3.95, 1.94, 38.57], [5.94, 1.56, 37.11], [3.95, 1.94, 36.36], [4.61, 0.02, 35.61], [3.97, 2.05, 34.19], [4.59, 0.0, 33.54], [5.76, 1.36, 32.52], [-0.06, 7.99, 30.44], [5.89, 1.65, 30.44], [4.13, 2.3, 29.33], [2.62, 5.78, 48.99], [3.95, 7.31, 48.17], [1.96, 7.69, 47.41], [3.95, 7.31, 46.01], [1.95, 7.7, 45.25], [2.62, 5.78, 44.5], [1.96, 7.7, 43.03], [2.62, 5.78, 42.28], [3.95, 7.31, 41.53], [2.62, 5.78, 40.07], [3.95, 7.31, 39.32], [1.96, 7.7, 38.57], [3.95, 7.31, 37.11], [1.96, 7.7, 36.36], [2.62, 5.78, 35.61], [2.05, 7.74, 34.19], [2.56, 5.79, 33.36], [3.96, 7.21, 32.56], [2.37, 5.79, 31.15], [3.98, 7.3, 30.46], [2.31, 7.32, 29.21]], "largest_force_eV_per_A": 0.069}, "run_times": ["structure search with the learned potential PET-MAD and D3 (207 atoms): 488 s on 16 vCPUs (AMD EPYC).", "r²SCAN+rVV10 potentials and edges of a bulk crystal in our DFT code, 2 runs (3 to 5 atoms): 6 to 7 s each on 16 vCPUs (Intel Xeon).", "HSE06 band edges of a bulk crystal in our DFT code, 2 runs (3 to 5 atoms): 7 to 8 s each on 16 vCPUs (AMD EPYC, Intel Xeon).", "r²SCAN+rVV10 relaxation of a slab in our DFT code, 3 runs (60 to 207 atoms): 24 to 948 s each on 16 vCPUs (AMD EPYC).", "r²SCAN+rVV10 single point of a slab in our DFT code (207 atoms): 318 s on 60 vCPUs (AMD EPYC).", "r²SCAN+rVV10 single point of a slab in our DFT code, 2 runs (60 to 147 atoms): 42 to 323 s each on 16 vCPUs (AMD EPYC)."]}